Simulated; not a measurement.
{"material": "P6₃/mmc Lu(0001) on P4/nmm BaHfN₂(001)", "family": "metals on semiconductors and insulators", "design": {"substrate": "BaHfN2", "film": "Lu", "fit": 1}, "method": "One abrupt interface between two stoichiometric slabs in vacuum, at 0 K, with the film strained to the substrate. Indices are on the axes of each space group's standard setting. Each crystal was relaxed beforehand in r²SCAN+rVV10 in VASP. The learned potential PET-MAD ranked its faces and endings, and with D3 chose the arrangement, and but for magnetic metals and some other magnets set the film's thinning and inner displacements and each slab's far face, which DFT holds as they are. r²SCAN+rVV10 in our DFT code (PAW, 480 eV, dipole correction) relaxed up to 6 Å on each side of the interface, and the same atoms of each slab alone, for up to three pairs of endings. The values are those of the pair with the highest work of separation less the cost of its two cuts, which is the potential's less what the bare slabs gain in DFT. Band edges are those of the unstrained bulk crystals in HSE06, plus any spin–orbit shift from r²SCAN in VASP, lined up by the atoms' potentials in each slab's middle, and followed to the interface along any field there.", "check_against_measurements": {"summary": "The barriers were compared with published measurements on 249 pairs, whatever face was measured and with a pair's two barriers related by its measured gap, and were 0.45 eV off for electrons and 0.53 for holes (root mean square), with the largest misses on wide gaps. Their differences between two substrates under one metal beat predicting none, though for electrons only narrowly without the gaps of over 5 eV, but those between two metals on one substrate didn't: they were 0.44 eV off against 0.38, though 70% of those measured at 0.2 eV or more had the right sign. The works were compared with those of 62 pairs, mostly from liquid drops on ceramics or glass and then raised by 28% (the median by which the solid metals' calculated surface energies exceed their liquids' measured surface tensions), and were 0.76 J/m² too high on average, most of all on nitrides, SiC and diamond, and their differences were worse than predicting none (1.04 against 0.54 J/m²). The dipole is unchecked. Where two metals' barriers were calculated to differ by 0.65 eV or more, the measured difference was typically a third of that, so a ranking of metals is the calculation's, and may not hold in real contacts. The 25 electron barriers that were calculated at 0.6 eV or less, with 1.5 eV or more for holes, were 0.5 eV too low on average. About a fifth of the library was added after this comparison: most of its magnets, ordered alloys and semimetals, every crystal of over 24 atoms, and those with Pr, Nd or a noble gas. Eleven electron barriers with those metals, seven of them Cr's, were then 0.77 eV off, or 0.43 without Cr on BN, which was 2.2 eV too low. Three more were stopped unfinished.", "properties": {"electron barrier": {"bar": "missed, with an error in a change of substrate of 0.63 eV, against a bar of 0.40 and 1.31 for predicting no change", "least_change_taken_as_resolved": "0.65 eV"}, "hole barrier": {"bar": "missed, with an error in a change of substrate of 0.80 eV, against a bar of 0.40 and 1.71 for predicting no change", "least_change_taken_as_resolved": "0.8 eV"}}, "failed": {"a barrier's change between two metals on one substrate": "an error of 0.44 eV, against a bar of 0.40 and 0.38 for predicting no change", "work of separation": "an error in a change of 1.04 J/m², against a bar of 0.45 and 0.54 for predicting no change"}}, "known_limit": "Against measurements of liquid metals on crystals with a gap, this method's works of separation did worse than predicting no change. They are those of ideal, clean faces, and can be many times the measured ones, above all on diamond, SiC and nitrides. Where our DFT code holds a lanthanide's 4f shell in the core, it uses pslibrary's PAW files with an added f projector. That projector was set by agreement with VASP, so a repeat in VASP isn't wholly independent.", "warnings": ["The 4f electrons of Lu are held in the core, as for a trivalent atom, by pslibrary's PAW files with an added f projector that was set by agreement with VASP.", "Nothing tests how far the two crystals would react in time, or whether this interface could be grown. Other faces, endings or oxygen contents can give very different values."], "caution": "Some of these results are doubtful; see the notes after them.", "substrate": {"formula": "BaHfN2", "space_group": "P4/nmm", "lattice_lengths_A": [4.123, 4.123, 8.356], "face": "(001)", "cells_in_the_ending": 1, "outer_planes_before_relaxing": "BaN, Hf at 2.2 Å, N₂ at 2.9 Å", "on_the_relaxed_bare_face": "each element's outermost atom lies at a depth of 0.0 Å for Ba, 0.3 Å for N and 2.2 Å for Hf", "hse06_gap_eV": 2.14, "r2scan_rvv10_gap_without_spin_orbit_coupling_eV": 1.6, "spin_orbit_coupling_included": true, "bare_ionisation_energy_eV": 2.52, "bare_electron_affinity_eV": 0.37}, "film": {"formula": "Lu", "space_group": "P6_3/mmc", "lattice_lengths_A": [3.5, 3.5, 5.46], "face": "(0001)", "cells_in_the_ending": 1, "outer_planes_before_relaxing": "Lu, Lu at 2.7 Å", "note": "The lattice lengths are the unstrained crystal's, and the bare levels the strained film's.", "bare_work_function_eV": 3.74}, "fit": "5 cells of Lu(0001) on 3 of BaHfN₂(001), with [1-100] along [110], in 51.0 Å² and 97 atoms; the film is strained by +0.0% and −3.8% in the plane and +1.3% along its normal", "values": {"electron_barrier_eV": 0.07, "hole_barrier_eV": 2.07, "work_of_separation_J_per_m2": 1.53, "shortest_distance_across_A": 2.22, "interface_dipole_eV": 3.29}, "standard_errors": {"electron_barrier_eV": 0.2, "hole_barrier_eV": 0.2, "interface_dipole_eV": 0.2}, "definitions": {"electron_barrier_eV": "The substrate's conduction edge less the Fermi level.", "hole_barrier_eV": "The Fermi level less the substrate's valence edge.", "work_of_separation_J_per_m2": "The energy to part the interface into two relaxed slabs, with the film still strained.", "shortest_distance_across_A": "The shortest distance between an atom of the substrate and one of the film.", "interface_dipole_eV": "How far joining raises the film's levels against the substrate's, from where a common vacuum level puts them.", "standard_errors": "Rough allowances for tied endings, a field in a slab, charge in r²SCAN's bands or a semimetal's gap on the k-mesh. They aren't statistical, and leave out the method's own error."}, "search": ["the learned potential PET-MAD, with D3's dispersion, relaxed 32 placings, and has a work of separation of 1.31 J/m² for this one", "BaHfN₂ ends, before relaxing and in one cell of its face, in BaN, Hf at 2.2 Å, N₂ at 2.9 Å", "Lu ends, before relaxing and in one cell of its face, in Lu, Lu at 2.7 Å"], "other_endings": [], "bonding": "shortest distance across 2.22 Å (Lu–N, the film's atom first); contacts within 1.17 times their covalent radii and 0.7 Å of both atoms' shortest: Lu–N 5.9 per nm² at 2.22–2.23 Å, Lu–Ba 3.9 per nm² at 3.36–3.37 Å", "structure": {"cell_A": [[4.123, 4.123, 0.0], [-8.246, 4.123, 0.0], [0.0, 0.0, 50.4]], "symbols": "Ba N Hf N N Hf N Ba Ba N Hf N N Hf N Ba Ba N Hf N N Hf N Ba Ba N Hf N N Hf N Ba Ba N Hf N N Hf N Ba Ba N Hf N N Hf N Ba Ba N Hf N N Hf N Ba Ba N Hf N N Hf N Ba Ba N Hf N N Hf N Ba Lu Lu Lu Lu Lu Lu Lu Lu Lu Lu Lu Lu Lu Lu Lu Lu Lu Lu Lu Lu Lu Lu Lu Lu Lu", "substrate_atoms": 72, "positions_from_the_learned_potential_A": [[-4.12, 6.18, 7.12], [-2.07, 4.12, 7.47], [-2.06, 4.12, 9.43], [-4.12, 4.12, 10.15], [-2.06, 6.18, 10.15], [-4.12, 6.18, 10.86], [-4.12, 6.18, 12.84], [-2.06, 4.12, 13.06], [-4.12, 6.18, 15.59], [-2.06, 4.12, 15.81], [-2.06, 4.12, 17.79], [-4.12, 4.12, 18.5], [-2.06, 6.18, 18.5], [-4.12, 6.18, 19.22], [-4.12, 6.18, 21.2], [-2.06, 4.12, 21.42], [-4.12, 6.18, 23.95], [-2.06, 4.12, 24.17], [-2.07, 4.13, 26.14], [-4.13, 4.12, 26.92], [-2.07, 6.18, 26.93], [-4.14, 6.2, 27.59], [-4.22, 6.26, 29.59], [-2.13, 4.17, 29.62], [0.0, 2.06, 7.12], [-6.19, 4.12, 7.47], [-6.18, 4.12, 9.43], [-4.12, 8.24, 10.15], [-6.18, 6.18, 10.15], [0.0, 2.06, 10.86], [0.0, 2.06, 12.84], [-6.18, 4.12, 13.06], [0.0, 2.06, 15.59], [-6.18, 4.12, 15.81], [-6.18, 4.12, 17.79], [0.0, 0.0, 18.5], [2.06, 2.06, 18.5], [0.0, 2.06, 19.22], [0.0, 2.06, 21.2], [-6.18, 4.12, 21.42], [0.0, 2.06, 23.95], [-6.18, 4.12, 24.17], [-6.18, 4.12, 26.14], [0.0, 0.01, 26.89], [2.06, 2.07, 26.86], [0.02, 2.08, 27.59], [0.02, 2.09, 29.61], [-6.13, 4.05, 29.63], [0.0, 6.18, 7.12], [2.05, 4.12, 7.47], [2.06, 4.12, 9.43], [0.0, 4.12, 10.15], [-2.06, 2.06, 10.15], [0.0, 6.18, 10.86], [-4.12, 2.06, 12.84], [2.06, 4.12, 13.06], [-4.12, 2.06, 15.59], [2.06, 4.12, 15.81], [2.06, 4.12, 17.79], [0.0, 4.12, 18.5], [-2.06, 2.06, 18.5], [-4.12, 2.06, 19.22], [-4.12, 2.06, 21.2], [2.06, 4.12, 21.42], [-4.12, 2.06, 23.95], [2.06, 4.12, 24.17], [2.07, 4.13, 26.12], [0.01, 4.12, 26.86], [-2.05, 2.06, 26.89], [0.01, 6.17, 27.59], [0.07, 6.09, 29.59], [2.1, 4.16, 29.51], [0.78, 5.32, 43.28], [2.67, 4.73, 40.62], [0.78, 5.32, 37.87], [2.72, 4.77, 34.58], [0.32, 5.79, 31.82], [-5.81, 3.67, 43.28], [-3.93, 3.08, 40.62], [-5.81, 3.67, 37.87], [-3.96, 2.98, 35.28], [-5.95, 3.73, 32.99], [-2.51, 4.49, 43.28], [-0.63, 3.9, 40.62], [-2.52, 4.5, 37.87], [-0.53, 3.89, 35.19], [-2.45, 4.36, 32.98], [-0.04, 2.02, 43.28], [-6.4, 5.55, 40.62], [-0.04, 2.02, 37.87], [-6.43, 5.66, 35.19], [0.07, 2.13, 31.84], [-4.99, 6.97, 43.28], [-3.1, 6.38, 40.62], [-4.99, 6.97, 37.87], [-3.21, 6.35, 35.27], [-4.51, 6.5, 31.83]], "relaxed_positions_A": [[-4.12, 6.18, 7.12], [-2.07, 4.12, 7.47], [-2.06, 4.12, 9.43], [-4.12, 4.12, 10.15], [-2.06, 6.18, 10.15], [-4.12, 6.18, 10.86], [-4.12, 6.18, 12.84], [-2.06, 4.12, 13.06], [-4.12, 6.18, 15.59], [-2.06, 4.12, 15.81], [-2.06, 4.12, 17.79], [-4.12, 4.12, 18.5], [-2.06, 6.18, 18.5], [-4.12, 6.18, 19.22], [-4.12, 6.18, 21.2], [-2.06, 4.12, 21.42], [-4.12, 6.18, 23.95], [-2.06, 4.12, 24.17], [-2.06, 4.12, 26.14], [-4.12, 4.12, 26.86], [-2.06, 6.18, 26.87], [-4.13, 6.2, 27.57], [-4.2, 6.26, 29.57], [-2.15, 4.19, 29.69], [0.0, 2.06, 7.12], [-6.19, 4.12, 7.47], [-6.18, 4.12, 9.43], [-4.12, 8.24, 10.15], [-6.18, 6.18, 10.15], [0.0, 2.06, 10.86], [0.0, 2.06, 12.84], [-6.18, 4.12, 13.06], [0.0, 2.06, 15.59], [-6.18, 4.12, 15.81], [-6.18, 4.12, 17.79], [0.0, 0.0, 18.5], [2.06, 2.06, 18.5], [0.0, 2.06, 19.22], [0.0, 2.06, 21.2], [-6.18, 4.12, 21.42], [0.0, 2.06, 23.95], [-6.18, 4.12, 24.17], [-6.18, 4.12, 26.14], [-0.0, 0.01, 26.86], [2.06, 2.07, 26.85], [0.01, 2.07, 27.58], [0.03, 2.09, 29.58], [-6.12, 4.03, 29.69], [0.0, 6.18, 7.12], [2.05, 4.12, 7.47], [2.06, 4.12, 9.43], [0.0, 4.12, 10.15], [-2.06, 2.06, 10.15], [0.0, 6.18, 10.86], [-4.12, 2.06, 12.84], [2.06, 4.12, 13.06], [-4.12, 2.06, 15.59], [2.06, 4.12, 15.81], [2.06, 4.12, 17.79], [0.0, 4.12, 18.5], [-2.06, 2.06, 18.5], [-4.12, 2.06, 19.22], [-4.12, 2.06, 21.2], [2.06, 4.12, 21.42], [-4.12, 2.06, 23.95], [2.06, 4.12, 24.17], [2.07, 4.13, 26.13], [0.01, 4.12, 26.85], [-2.05, 2.06, 26.87], [0.01, 6.17, 27.57], [0.08, 6.11, 29.57], [2.09, 4.15, 29.56], [0.76, 5.29, 43.44], [2.65, 4.7, 40.78], [0.76, 5.29, 38.03], [2.69, 4.76, 34.56], [0.25, 5.85, 31.78], [-5.84, 3.64, 43.44], [-3.95, 3.05, 40.78], [-5.84, 3.64, 38.03], [-3.97, 2.99, 35.39], [-5.97, 3.81, 33.04], [-2.54, 4.46, 43.44], [-0.65, 3.87, 40.78], [-2.54, 4.47, 38.03], [-0.57, 3.87, 35.42], [-2.38, 4.34, 33.05], [-0.07, 1.99, 43.44], [-6.42, 5.52, 40.78], [-0.07, 2.0, 38.03], [-6.44, 5.62, 35.42], [0.07, 2.13, 31.8], [-5.01, 6.94, 43.44], [-3.13, 6.35, 40.78], [-5.01, 6.94, 38.03], [-3.2, 6.33, 35.39], [-4.46, 6.44, 31.77]], "largest_force_eV_per_A": 0.03}, "notes_on_the_results": {"warnings": ["The Fermi level has reached r²SCAN's own conduction band, whose carriers hold it back, so the barriers are less sure. The edges are read just behind the relaxed atoms."]}, "run_times": ["structure search with the learned potential PET-MAD and D3 (97 atoms): 140 s on 16 vCPUs (AMD EPYC).", "r²SCAN+rVV10 potentials and edges of a bulk crystal in our DFT code (8 atoms): 6 s on 16 vCPUs (AMD EPYC).", "HSE06 band edges of a bulk crystal in our DFT code (8 atoms): 8 s on 16 vCPUs (Intel Xeon).", "r²SCAN+rVV10 relaxation of a slab in our DFT code, 2 runs (25 to 97 atoms): 83 to 2,681 s each on 16 vCPUs (AMD EPYC).", "r²SCAN+rVV10 single point of a slab in our DFT code, 2 runs (25 to 97 atoms): 32 to 1,641 s each on 16 vCPUs (AMD EPYC).", "r²SCAN+rVV10 relaxation of a slab in our DFT code (72 atoms): 111 s on 16 vCPUs (AMD EPYC).", "r²SCAN+rVV10 single point of a slab in our DFT code (72 atoms): 106 s on 16 vCPUs (AMD EPYC)."]}